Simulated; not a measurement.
{"material": "F-43m ZnSe(111)A on P2₁/m PbTi₃O₇(001)", "family": "junctions of semiconductors and insulators", "design": {"substrate": "PbTi3O7", "film": "ZnSe", "fit": 1}, "method": "One abrupt interface between two stoichiometric slabs in vacuum, at 0 K, with the film strained to the substrate. Indices are on the axes of each space group's standard setting. Each crystal was relaxed beforehand in r²SCAN+rVV10 in VASP. The learned potential PET-MAD ranked its faces and endings, and with D3 chose the arrangement, and but for magnetic metals and some other magnets set the film's thinning and inner displacements and each slab's far face, which DFT holds as they are. r²SCAN+rVV10 in our DFT code (PAW, 480 eV, dipole correction) relaxed up to 6 Å on each side of the interface, and the same atoms of each slab alone, for up to three pairs of endings. The values are those of the pair with the highest work of separation less the cost of its two cuts, which is the potential's less what the bare slabs gain in DFT. Band edges are those of the unstrained bulk crystals in HSE06, plus any spin–orbit shift from r²SCAN in VASP, lined up by the atoms' potentials in each slab's middle, and followed to the interface along any field there.", "check_against_measurements": {"summary": "The valence offsets were compared with published measurements on 103 pairs, whatever face was measured, and the conduction offsets on 40, many of them derived from measured gaps. They were 0.91 and 0.93 eV off (root mean square). Half of the valence offsets were within 0.38 eV, but 19 missed by over 1 eV, and the worst by 3.9 eV. Sorted afterwards, those with a face that is said to be made neutral by a partly filled plane, or with a warning of a field, did no better than predicting no change, and those with a gap of over 6 eV were about 1.2 eV off. The work and the dipole are unchecked. About a fifth of the library was added after this comparison: most of its magnets, ordered alloys and semimetals, every crystal of over 24 atoms, and those with Pr, Nd or a noble gas.", "properties": {"valence offset": {"bar": "missed, with a mean error in a change of 0.92 eV, against a bar of 0.35 and 1.76 for predicting no change", "least_change_taken_as_resolved": "0.95 eV"}, "conduction offset": {"bar": "missed, with a mean error in a change of 0.70 eV, against a bar of 0.35 and 1.42 for predicting no change", "least_change_taken_as_resolved": "0.95 eV"}}}, "known_limit": "Our DFT code often warns that a k-mesh, which is shifted off Γ, lacks the crystal's symmetry. For 107 bulk crystals with that warning, the HSE06 gaps were within 0.1 eV of VASP's. Its effect on the slabs is untested.", "warnings": ["Nothing tests how far the two crystals would react in time, or whether this interface could be grown. Other faces, endings or oxygen contents can give very different values."], "caution": "Some of these results are doubtful; see the notes after them.", "substrate": {"formula": "PbTi3O7", "space_group": "P2_1/m", "lattice_lengths_A": [6.585, 3.808, 10.722], "face": "(001)", "cells_in_the_ending": 1, "outer_planes_before_relaxing": "O, TiO at 0.8 Å, O at 1.0 Å, Ti at 1.6 Å", "on_the_relaxed_bare_face": "each element's outermost atom lies at a depth of 0.0 Å for O, 0.7 Å for Ti and 5.8 Å for Pb", "hse06_gap_eV": 3.29, "r2scan_rvv10_gap_without_spin_orbit_coupling_eV": 2.32, "spin_orbit_coupling_included": true, "bare_ionisation_energy_eV": 7.18, "bare_electron_affinity_eV": 3.9}, "film": {"formula": "ZnSe", "space_group": "F-43m", "lattice_lengths_A": [5.645, 5.645, 5.645], "face": "(111)A", "cells_in_the_ending": 4, "outer_planes_before_relaxing": "Zn₃, Se₄ at 0.8 Å", "on_the_relaxed_bare_face": "each element's outermost atom lies at a depth of 0.0 Å for Zn and 0.1 Å for Se", "note": "The lattice lengths are the unstrained crystal's, and the bare levels the strained film's.", "hse06_gap_eV": 2.34, "r2scan_rvv10_gap_without_spin_orbit_coupling_eV": 1.87, "spin_orbit_coupling_included": true, "bare_ionisation_energy_eV": 5.33, "bare_electron_affinity_eV": 2.99}, "fit": "4 cells of ZnSe(111)A on 2 of PbTi₃O₇(001), with [10-1] along [1-10], in 50.1 Å² and 144 atoms; the film is strained by −4.6% and −4.8% in the plane and +3.1% along its normal", "values": {"valence_offset_eV": 1.5, "conduction_offset_eV": 0.55, "work_of_separation_J_per_m2": 0.82, "shortest_distance_across_A": 1.99, "interface_dipole_eV": -0.35, "alignment": "staggered (type II), with the lower conduction edge in PbTi₃O₇ and the higher valence edge in ZnSe"}, "standard_errors": {"work_of_separation_J_per_m2": 0.02, "valence_offset_eV": 0.18, "conduction_offset_eV": 0.18, "interface_dipole_eV": 0.73, "shortest_distance_across_A": 0.01}, "definitions": {"valence_offset_eV": "The film's valence edge less the substrate's.", "conduction_offset_eV": "The film's conduction edge less the substrate's.", "work_of_separation_J_per_m2": "The energy to part the interface into two relaxed slabs, with the film still strained.", "shortest_distance_across_A": "The shortest distance between an atom of the substrate and one of the film.", "interface_dipole_eV": "How far joining raises the film's levels against the substrate's, from where a common vacuum level puts them.", "standard_errors": "Rough allowances for tied endings, a field in a slab, charge in r²SCAN's bands or a semimetal's gap on the k-mesh. They aren't statistical, and leave out the method's own error."}, "search": ["the learned potential PET-MAD, with D3's dispersion, relaxed 64 placings of 4 pairs of endings, and has a work of separation of 0.88 J/m² for this one", "PbTi₃O₇ ends, before relaxing and in one cell of its face, in O, TiO at 0.8 Å, O at 1.0 Å, Ti at 1.6 Å", "ZnSe(111)A is made neutral by a partly filled outer plane, and ends, before relaxing and in 4 cells of its face, in Zn₃, Se₄ at 0.8 Å"], "other_endings": ["in the same DFT with PbTi₃O₇ ending in PbO, TiO at 0.9 Å, O at 1.3 Å, O₂ at 2.5 Å, which ranks 0.04 J/m² behind: valence offset +1.86 eV, conduction offset +0.91 eV, dipole +1.11 eV and work of separation 0.77 J/m², with a bare ionisation energy of 6.08 eV for PbTi₃O₇ and Zn–O nearest across (its joined cell's furthest atom, of Zn, moved 0.95 Å)", "in the same DFT with PbTi₃O₇ ending in PbO, TiO at 0.9 Å, O at 1.3 Å, O₂ at 2.5 Å and ZnSe ending in Se, Zn₄ at 2.4 Å, which ranks 0.25 J/m² behind: valence offset +1.00 eV, conduction offset +0.05 eV, dipole +1.13 eV and work of separation 0.65 J/m², with a bare ionisation energy of 6.08 eV for PbTi₃O₇, a bare ionisation energy of 6.22 eV for ZnSe and Zn–O nearest across (its joined cell's furthest atom, of Se, moved 2.19 Å; less sure, for a field in a slab, a rearranged joined cell and a rearranged bare slab)", "another pair of endings ties with the first, in this ranking or in the potential's alone, so its values could have come first"], "bonding": "shortest distance across 1.99 Å (Zn–O, the film's atom first); contacts within 1.17 times their covalent radii and 0.7 Å of both atoms' shortest: Zn–O 4.0 per nm² at 1.99 Å, Se–Ti 4.0 per nm² at 2.82–2.83 Å", "structure": {"cell_A": [[3.808, 6.585, 0.0], [-3.808, 6.585, 0.0], [0.0, 0.0, 57.6]], "symbols": "O Pb Ti O O O O Ti Pb O O Ti O O Ti O O Ti O O Ti O O Pb Ti O O O O Ti Pb O O Ti O O Ti O O Ti O O Ti O O Pb Ti O O O O Ti Pb O O Ti O O Ti O O Ti O O Ti O O Pb Ti O O O O Ti Pb O O Ti O O Ti O O Ti O O Ti O Zn Se Se Se Se Zn Zn Zn Zn Se Se Se Se Zn Zn Zn Zn Se Se Se Se Zn Zn Zn Zn Se Se Se Se Zn Zn Zn Zn Se Se Se Se Zn Zn Zn Zn Se Se Se Se Zn Zn Zn Zn Se Se Se Se Zn Zn Zn", "substrate_atoms": 88, "positions_from_the_learned_potential_A": [[-0.95, 7.76, 6.87], [0.95, 2.67, 7.12], [2.85, 6.39, 8.08], [0.95, 6.57, 8.37], [-0.95, 11.15, 8.03], [0.95, 2.52, 9.44], [-0.96, 7.14, 9.89], [-2.86, 7.36, 10.16], [-0.95, 10.41, 10.28], [0.95, 5.47, 10.88], [-2.86, 7.72, 12.06], [0.95, 5.73, 12.68], [0.95, 3.81, 12.96], [2.86, 5.81, 13.08], [0.95, 2.18, 13.64], [-0.95, 8.5, 14.11], [-2.86, 6.68, 14.55], [2.86, 6.42, 15.02], [0.95, 2.79, 15.58], [-0.95, 11.37, 15.7], [-0.95, 9.45, 15.98], [-0.95, 7.48, 16.61], [-0.95, 9.74, 17.78], [0.95, 4.88, 18.03], [-0.95, 7.86, 18.56], [-2.86, 8.07, 18.85], [2.86, 6.07, 19.05], [0.95, 4.05, 20.22], [-0.95, 8.64, 20.42], [0.95, 2.26, 20.71], [2.86, 5.24, 21.24], [-2.86, 6.97, 21.49], [0.95, 2.63, 22.69], [-2.85, 7.23, 23.29], [0.95, 5.31, 23.58], [-0.95, 7.28, 23.7], [0.95, 3.69, 24.24], [-0.96, 10.14, 24.69], [-2.85, 8.1, 25.16], [-0.94, 7.74, 25.67], [0.96, 4.23, 26.24], [2.85, 6.17, 26.45], [-1.0, 10.84, 26.5], [-0.95, 9.0, 27.04], [2.85, 7.76, 6.87], [0.95, 9.25, 7.12], [-0.96, 6.39, 8.08], [-2.86, 6.57, 8.37], [-0.95, 4.56, 8.03], [0.95, 9.1, 9.44], [2.85, 7.14, 9.89], [0.95, 7.36, 10.16], [-0.95, 3.82, 10.28], [-2.86, 5.47, 10.88], [0.95, 7.72, 12.06], [-2.86, 5.73, 12.68], [0.95, 10.39, 12.96], [-0.95, 5.81, 13.08], [0.95, 8.76, 13.64], [-0.95, 1.92, 14.11], [0.95, 6.68, 14.55], [-0.95, 6.42, 15.02], [0.95, 9.37, 15.58], [-0.95, 4.78, 15.7], [-0.95, 2.87, 15.98], [2.86, 7.48, 16.61], [-0.95, 3.15, 17.78], [0.95, 11.46, 18.03], [2.86, 7.86, 18.56], [0.95, 8.07, 18.85], [-0.95, 6.07, 19.05], [0.95, 10.63, 20.22], [-0.95, 2.05, 20.42], [0.95, 8.84, 20.71], [-0.95, 5.24, 21.24], [0.95, 6.97, 21.49], [0.95, 9.21, 22.68], [0.96, 7.22, 23.29], [-2.86, 5.31, 23.56], [2.86, 7.28, 23.7], [0.95, 10.27, 24.22], [-0.96, 3.55, 24.69], [0.96, 8.11, 25.16], [2.86, 7.75, 25.67], [0.95, 10.83, 26.2], [-0.92, 6.17, 26.45], [-1.03, 4.26, 26.5], [-0.94, 2.42, 27.04], [-0.94, 8.82, 50.73], [-0.94, 10.98, 49.63], [0.92, 7.74, 49.64], [-2.81, 7.75, 49.64], [-0.95, 4.43, 49.97], [-2.71, 5.45, 48.79], [-0.95, 2.39, 48.79], [-0.95, 8.82, 48.33], [0.82, 5.44, 48.79], [-2.84, 5.53, 46.31], [-0.94, 2.24, 46.31], [-0.94, 8.82, 46.04], [0.96, 5.53, 46.31], [-0.94, 6.62, 45.32], [0.97, 3.33, 45.32], [0.97, 9.92, 45.32], [2.87, 6.62, 45.32], [-0.94, 6.63, 42.89], [0.97, 3.33, 42.89], [0.97, 9.92, 42.89], [2.87, 6.63, 42.89], [0.97, 7.72, 41.96], [-0.94, 11.01, 41.96], [-0.94, 4.43, 41.96], [-2.84, 7.72, 41.96], [0.97, 7.72, 39.53], [-0.94, 11.02, 39.53], [-0.94, 4.43, 39.53], [-2.84, 7.72, 39.53], [-0.94, 2.23, 38.6], [-2.84, 5.53, 38.6], [0.97, 5.53, 38.6], [-0.94, 8.82, 38.6], [-0.94, 2.24, 36.17], [-2.84, 5.53, 36.17], [0.97, 5.53, 36.17], [-0.94, 8.82, 36.17], [0.97, 3.33, 35.24], [-0.94, 6.62, 35.24], [2.87, 6.62, 35.24], [0.97, 9.92, 35.24], [0.96, 3.35, 32.78], [-0.96, 6.62, 32.85], [2.89, 6.62, 32.85], [0.95, 9.93, 32.82], [-0.93, 11.03, 31.84], [0.96, 7.71, 31.97], [-2.84, 7.73, 31.86], [-0.96, 4.45, 31.85], [-0.74, 11.07, 29.38], [0.97, 7.73, 29.58], [-2.83, 7.31, 29.54], [-1.14, 4.47, 29.39], [-0.74, 2.16, 28.99], [-1.11, 8.75, 29.0], [0.96, 5.43, 29.26]], "relaxed_positions_A": [[-0.95, 7.76, 6.87], [0.95, 2.67, 7.12], [2.85, 6.39, 8.08], [0.95, 6.57, 8.37], [-0.95, 11.15, 8.03], [0.95, 2.52, 9.44], [-0.96, 7.14, 9.89], [-2.86, 7.36, 10.16], [-0.95, 10.41, 10.28], [0.95, 5.47, 10.88], [-2.86, 7.72, 12.06], [0.95, 5.73, 12.68], [0.95, 3.81, 12.96], [2.86, 5.81, 13.08], [0.95, 2.18, 13.64], [-0.95, 8.5, 14.11], [-2.86, 6.68, 14.55], [2.86, 6.42, 15.02], [0.95, 2.79, 15.58], [-0.95, 11.37, 15.7], [-0.95, 9.45, 15.98], [-0.95, 7.48, 16.61], [-0.95, 9.74, 17.78], [0.95, 4.88, 18.03], [-0.95, 7.86, 18.56], [-2.86, 8.07, 18.85], [2.86, 6.07, 19.05], [0.95, 4.05, 20.22], [-0.95, 8.64, 20.42], [0.95, 2.26, 20.71], [2.86, 5.24, 21.24], [-2.86, 6.97, 21.49], [0.95, 2.64, 22.67], [-2.86, 7.24, 23.29], [0.95, 5.32, 23.57], [-0.95, 7.28, 23.69], [0.95, 3.7, 24.25], [-0.95, 10.13, 24.7], [-2.86, 8.12, 25.15], [-0.95, 7.77, 25.67], [0.95, 4.24, 26.23], [2.83, 6.18, 26.43], [-0.94, 10.86, 26.53], [-0.95, 9.0, 27.04], [2.85, 7.76, 6.87], [0.95, 9.25, 7.12], [-0.96, 6.39, 8.08], [-2.86, 6.57, 8.37], [-0.95, 4.56, 8.03], [0.95, 9.1, 9.44], [2.85, 7.14, 9.89], [0.95, 7.36, 10.16], [-0.95, 3.82, 10.28], [-2.86, 5.47, 10.88], [0.95, 7.72, 12.06], [-2.86, 5.73, 12.68], [0.95, 10.39, 12.96], [-0.95, 5.81, 13.08], [0.95, 8.76, 13.64], [-0.95, 1.92, 14.11], [0.95, 6.68, 14.55], [-0.95, 6.42, 15.02], [0.95, 9.37, 15.58], [-0.95, 4.78, 15.7], [-0.95, 2.87, 15.98], [2.86, 7.48, 16.61], [-0.95, 3.15, 17.78], [0.95, 11.46, 18.03], [2.86, 7.86, 18.56], [0.95, 8.07, 18.85], [-0.95, 6.07, 19.05], [0.95, 10.63, 20.22], [-0.95, 2.05, 20.42], [0.95, 8.84, 20.71], [-0.95, 5.24, 21.24], [0.95, 6.97, 21.49], [0.95, 9.22, 22.67], [0.95, 7.24, 23.29], [-2.86, 5.32, 23.56], [2.86, 7.28, 23.69], [0.95, 10.28, 24.23], [-0.95, 3.55, 24.7], [0.95, 8.13, 25.14], [2.85, 7.77, 25.67], [0.95, 10.84, 26.2], [-0.92, 6.18, 26.43], [-0.96, 4.28, 26.53], [-0.95, 2.41, 27.04], [-0.95, 8.83, 50.74], [-0.95, 10.98, 49.65], [0.92, 7.74, 49.65], [-2.82, 7.75, 49.65], [-0.95, 4.43, 49.98], [-2.71, 5.45, 48.8], [-0.95, 2.4, 48.81], [-0.95, 8.82, 48.34], [0.81, 5.45, 48.81], [-2.85, 5.53, 46.32], [-0.95, 2.24, 46.32], [-0.95, 8.83, 46.06], [0.95, 5.53, 46.32], [-0.95, 6.63, 45.33], [0.96, 3.34, 45.33], [0.96, 9.92, 45.33], [2.86, 6.63, 45.33], [-0.95, 6.63, 42.91], [0.96, 3.34, 42.91], [0.96, 9.92, 42.91], [2.86, 6.63, 42.91], [0.96, 7.73, 41.97], [-0.95, 11.02, 41.97], [-0.95, 4.43, 41.97], [-2.85, 7.73, 41.97], [0.96, 7.73, 39.55], [-0.95, 11.02, 39.55], [-0.95, 4.44, 39.55], [-2.85, 7.73, 39.55], [-0.95, 2.24, 38.61], [-2.85, 5.53, 38.61], [0.96, 5.53, 38.61], [-0.95, 8.82, 38.61], [-0.95, 2.24, 36.19], [-2.85, 5.53, 36.19], [0.96, 5.53, 36.19], [-0.95, 8.83, 36.19], [0.96, 3.34, 35.25], [-0.95, 6.63, 35.25], [2.86, 6.63, 35.25], [0.96, 9.92, 35.25], [0.96, 3.35, 32.78], [-0.97, 6.62, 32.85], [2.88, 6.62, 32.85], [0.96, 9.95, 32.82], [-0.94, 11.04, 31.85], [0.96, 7.72, 32.0], [-2.85, 7.73, 31.85], [-0.96, 4.45, 31.85], [-0.76, 11.1, 29.34], [0.96, 7.78, 29.6], [-2.85, 7.33, 29.51], [-1.15, 4.51, 29.34], [-0.76, 2.19, 29.0], [-1.14, 8.77, 29.01], [0.95, 5.49, 29.22]], "largest_force_eV_per_A": 0.056}, "notes_on_the_results": {"warnings": ["The slab of ZnSe carries a field, by which its levels are put 0.16 eV lower at the interface than in its middle. The values are less sure for that.", "ZnSe's bare levels, and so the dipole, are those of its partly filled plane, and may be far from a real surface's. So may the line-up, where the crystals hardly bond."]}, "run_times": ["structure search with the learned potential PET-MAD and D3 (144 atoms): 544 s on 16 vCPUs (AMD EPYC).", "r²SCAN+rVV10 potentials and edges of a bulk crystal in our DFT code, 2 runs (2 to 22 atoms): 5 to 18 s each on 16 vCPUs (AMD EPYC, Intel Xeon).", "HSE06 band edges of a bulk crystal in our DFT code (22 atoms): 10 s on 60 vCPUs (AMD EPYC).", "HSE06 band edges of a bulk crystal in our DFT code (2 atoms): 6 s on 16 vCPUs (AMD EPYC).", "r²SCAN+rVV10 relaxation of a slab in our DFT code, 7 runs (56 to 144 atoms): 40 to 1,313 s each on 16 vCPUs (AMD EPYC, Intel Xeon).", "r²SCAN+rVV10 single point of a slab in our DFT code, 7 runs (56 to 144 atoms): 44 to 344 s each on 16 vCPUs (AMD EPYC)."]}